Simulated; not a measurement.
{"material": "C2/c Ba₂ZnO₃(001) on F-43m GaAs(100)", "family": "junctions of semiconductors and insulators", "design": {"substrate": "GaAs", "film": "Ba2ZnO3", "fit": 1}, "method": "One abrupt interface between two stoichiometric slabs in vacuum, at 0 K, with the film strained to the substrate. Indices are on the axes of each space group's standard setting. Each crystal was relaxed beforehand in r²SCAN+rVV10 in VASP. The learned potential PET-MAD ranked its faces and endings, and with D3 chose the arrangement, and but for magnetic metals and some other magnets set the film's thinning and inner displacements and each slab's far face, which DFT holds as they are. r²SCAN+rVV10 in our DFT code (PAW, 480 eV, dipole correction) relaxed up to 6 Å on each side of the interface, and the same atoms of each slab alone, for up to three pairs of endings. The values are those of the pair with the highest work of separation less the cost of its two cuts, which is the potential's less what the bare slabs gain in DFT. Band edges are those of the unstrained bulk crystals in HSE06, plus any spin–orbit shift from r²SCAN in VASP, lined up by the atoms' potentials in each slab's middle, and followed to the interface along any field there.", "check_against_measurements": {"summary": "The valence offsets were compared with published measurements on 103 pairs, whatever face was measured, and the conduction offsets on 40, many of them derived from measured gaps. They were 0.91 and 0.93 eV off (root mean square). Half of the valence offsets were within 0.38 eV, but 19 missed by over 1 eV, and the worst by 3.9 eV. Sorted afterwards, those with a face that is said to be made neutral by a partly filled plane, or with a warning of a field, did no better than predicting no change, and those with a gap of over 6 eV were about 1.2 eV off. The work and the dipole are unchecked. About a fifth of the library was added after this comparison: most of its magnets, ordered alloys and semimetals, every crystal of over 24 atoms, and those with Pr, Nd or a noble gas.", "properties": {"valence offset": {"bar": "missed, with a mean error in a change of 0.92 eV, against a bar of 0.35 and 1.76 for predicting no change", "least_change_taken_as_resolved": "0.95 eV"}, "conduction offset": {"bar": "missed, with a mean error in a change of 0.70 eV, against a bar of 0.35 and 1.42 for predicting no change", "least_change_taken_as_resolved": "0.95 eV"}}}, "known_limit": "Our DFT code often warns that a k-mesh, which is shifted off Γ, lacks the crystal's symmetry. For 107 bulk crystals with that warning, the HSE06 gaps were within 0.1 eV of VASP's. Its effect on the slabs is untested.", "warnings": ["Nothing tests how far the two crystals would react in time, or whether this interface could be grown. Other faces, endings or oxygen contents can give very different values."], "caution": "Some of these results are doubtful; see the notes after them.", "substrate": {"formula": "GaAs", "space_group": "F-43m", "lattice_lengths_A": [5.65, 5.65, 5.65], "face": "(100)", "cells_in_the_ending": 2, "outer_planes_before_relaxing": "Ga, As₂ at 1.4 Å, Ga₂ at 2.8 Å", "on_the_relaxed_bare_face": "each element's outermost atom lies at a depth of 0.0 Å for Ga and 0.1 Å for As", "hse06_gap_eV": 1.31, "r2scan_rvv10_gap_without_spin_orbit_coupling_eV": 1.02, "spin_orbit_coupling_included": true, "bare_ionisation_energy_eV": 4.86, "bare_electron_affinity_eV": 3.55}, "film": {"formula": "Ba2ZnO3", "space_group": "C2/c", "lattice_lengths_A": [5.803, 11.328, 12.557], "face": "(001)", "cells_in_the_ending": 1, "outer_planes_before_relaxing": "O, Ba at 0.5 Å, BaO at 1.4 Å, Zn at 1.6 Å", "on_the_relaxed_bare_face": "each element's outermost atom lies at a depth of 0.0 Å for O, 0.3 Å for Ba and 1.4 Å for Zn", "note": "The lattice lengths are the unstrained crystal's, and the bare levels the strained film's.", "hse06_gap_eV": 4.47, "r2scan_rvv10_gap_without_spin_orbit_coupling_eV": 3.44, "spin_orbit_coupling_included": true, "bare_ionisation_energy_eV": 5.22, "bare_electron_affinity_eV": 0.75}, "fit": "2 cells of Ba₂ZnO₃(001) on 4 of GaAs(100), with [100] along [001], in 63.8 Å² and 136 atoms; the film is strained by −0.2% and −2.6% in the plane and +1.2% along its normal", "values": {"valence_offset_eV": -2.55, "conduction_offset_eV": 0.61, "work_of_separation_J_per_m2": 1.12, "shortest_distance_across_A": 1.85, "interface_dipole_eV": -2.19, "alignment": "straddling (type I), with the lower conduction edge in GaAs and the higher valence edge in GaAs"}, "standard_errors": {}, "definitions": {"valence_offset_eV": "The film's valence edge less the substrate's.", "conduction_offset_eV": "The film's conduction edge less the substrate's.", "work_of_separation_J_per_m2": "The energy to part the interface into two relaxed slabs, with the film still strained.", "shortest_distance_across_A": "The shortest distance between an atom of the substrate and one of the film.", "interface_dipole_eV": "How far joining raises the film's levels against the substrate's, from where a common vacuum level puts them."}, "search": ["the learned potential PET-MAD, with D3's dispersion, relaxed 32 placings of 2 pairs of endings, and has a work of separation of 1.10 J/m² for this one", "GaAs(100) is made neutral by a partly filled outer plane, and ends, before relaxing and in 2 cells of its face, in Ga, As₂ at 1.4 Å, Ga₂ at 2.8 Å", "Ba₂ZnO₃ ends, before relaxing and in one cell of its face, in O, Ba at 0.5 Å, BaO at 1.4 Å, Zn at 1.6 Å"], "other_endings": ["in the same DFT with GaAs ending in As, Ga₂ at 1.4 Å, As₂ at 2.8 Å, which ranks 0.54 J/m² behind: valence offset −2.35 eV, conduction offset +0.81 eV, dipole −2.37 eV and work of separation 0.95 J/m², with a bare ionisation energy of 5.24 eV for GaAs and O–As nearest across (its joined cell's furthest atom, of As, moved 0.92 Å; less sure, for states deep in a bare slab's gap and a rearranged bare slab)"], "bonding": "shortest distance across 1.85 Å (O–Ga, the film's atom first); contacts within 1.17 times their covalent radii and 0.7 Å of both atoms' shortest: O–Ga 3.1 per nm² at 1.85 Å, Ba–As 9.4 per nm² at 3.22–3.76 Å", "structure": {"cell_A": [[3.995, 3.995, 0.0], [-7.99, 7.99, 0.0], [0.0, 0.0, 53.76]], "symbols": "Ga As As Ga Ga As As Ga Ga As As Ga Ga As As Ga Ga As As Ga Ga As As Ga Ga As As Ga Ga As As Ga Ga As As Ga Ga As As Ga Ga As As Ga Ga As As Ga Ga As As Ga Ga As As Ga Ga As As Ga Ga As As Ga O Ba O Ba Zn O O Zn Ba O Ba O O Ba O Ba Zn O O Zn Ba O Ba O O Ba O Ba Zn O O Zn Ba O Ba O O Ba O Ba Zn O O Zn Ba O Ba O O Ba O Ba Zn O O Zn Ba O Ba O O Ba O Ba Zn O O Zn Ba O Ba O", "substrate_atoms": 64, "positions_from_the_learned_potential_A": [[-7.99, 7.99, 6.71], [-0.0, 5.7, 6.8], [-0.01, 2.29, 6.8], [-2.0, 5.99, 8.31], [1.99, 5.99, 8.31], [-2.0, 3.99, 9.76], [2.0, 3.99, 9.75], [-3.99, 3.99, 11.16], [0.0, 3.99, 11.16], [0.0, 5.99, 12.58], [-0.0, 2.0, 12.58], [-2.0, 5.99, 13.99], [-2.0, 2.0, 13.99], [-2.0, 3.99, 15.4], [2.0, 3.99, 15.4], [0.0, 0.0, 16.81], [0.0, 3.99, 16.81], [0.0, 5.99, 18.23], [-0.0, 2.0, 18.23], [-2.0, 5.99, 19.64], [-2.0, 2.0, 19.64], [-2.0, 3.99, 21.05], [2.0, 3.99, 21.05], [-4.0, 11.98, 22.47], [-0.01, 3.99, 22.45], [-0.04, 5.97, 23.85], [-0.05, 1.99, 23.85], [1.96, 1.97, 25.22], [1.92, 5.96, 25.28], [-2.28, 3.93, 26.8], [2.17, 3.93, 26.66], [-0.06, 3.55, 27.5], [-3.99, 3.99, 6.71], [-4.0, 9.7, 6.8], [-4.0, 6.28, 6.8], [1.99, 2.0, 8.31], [-2.0, 9.99, 8.31], [-6.0, 7.99, 9.76], [-2.0, 7.99, 9.75], [-7.99, 7.99, 11.16], [-3.99, 7.99, 11.16], [-3.99, 9.99, 12.58], [-3.99, 5.99, 12.58], [-5.99, 9.99, 13.99], [-5.99, 5.99, 13.99], [-5.99, 7.99, 15.4], [-2.0, 7.99, 15.4], [-3.99, 3.99, 16.81], [-3.99, 7.99, 16.81], [-3.99, 9.99, 18.23], [-3.99, 5.99, 18.23], [2.0, 2.0, 19.64], [-5.99, 5.99, 19.64], [-5.99, 7.99, 21.05], [-2.0, 7.99, 21.05], [-4.0, 4.01, 22.48], [-3.98, 8.01, 22.46], [-3.95, 9.99, 23.89], [-3.96, 6.03, 23.88], [-1.98, 5.97, 25.35], [-5.91, 6.07, 25.33], [-6.16, 8.07, 26.84], [-1.67, 8.01, 26.78], [-3.88, 8.67, 27.38], [1.38, 4.17, 47.05], [-0.79, 1.91, 46.74], [-7.31, 8.07, 45.86], [-5.39, 10.51, 45.64], [-5.74, 6.91, 45.68], [-4.53, 8.0, 44.56], [0.18, 3.23, 44.51], [-3.46, 9.13, 43.42], [-7.1, 8.77, 43.23], [-4.66, 10.66, 43.01], [1.34, 4.3, 42.28], [-0.78, 2.27, 41.75], [-6.14, 8.03, 40.9], [-4.3, 9.99, 40.38], [1.68, 3.6, 39.64], [0.16, 1.51, 39.39], [0.53, 5.14, 39.26], [1.63, 6.29, 38.15], [-3.11, 11.05, 38.16], [-1.21, 3.42, 37.05], [2.42, 3.78, 36.92], [0.3, 2.23, 36.67], [-6.06, 8.24, 35.92], [-4.05, 10.12, 35.41], [1.65, 4.7, 34.56], [-0.29, 2.56, 34.01], [-6.68, 8.57, 33.28], [-4.83, 11.04, 33.08], [-5.16, 7.4, 32.85], [-3.95, 8.68, 32.1], [0.74, 3.82, 31.82], [-3.05, 9.71, 30.71], [-6.18, 9.09, 30.36], [-4.08, 11.35, 30.55], [2.17, 4.81, 29.77], [0.03, 2.87, 29.2], [-4.62, 6.17, 47.05], [-2.79, 7.9, 46.74], [-1.32, 6.08, 45.86], [-3.39, 4.52, 45.64], [0.25, 4.91, 45.68], [1.46, 6.0, 44.56], [-1.82, 9.22, 44.51], [-1.46, 3.14, 43.42], [-1.1, 6.77, 43.23], [-2.67, 4.66, 43.01], [-4.65, 6.3, 42.28], [-2.78, 8.26, 41.75], [-0.14, 6.04, 40.9], [-2.31, 4.0, 40.38], [-4.32, 5.6, 39.64], [-1.83, 7.51, 39.39], [-5.47, 7.14, 39.26], [-4.36, 8.29, 38.15], [-1.12, 5.06, 38.16], [-3.21, 9.41, 37.05], [-3.57, 5.78, 36.92], [-1.69, 8.22, 36.67], [-0.07, 6.24, 35.92], [-2.05, 4.13, 35.41], [-4.35, 6.7, 34.56], [-2.33, 8.64, 34.09], [-0.7, 6.65, 33.24], [-2.82, 5.09, 33.09], [0.83, 5.44, 32.94], [-2.13, 2.62, 31.74], [-5.21, 5.84, 31.45], [-0.88, 3.77, 30.74], [-0.6, 7.26, 30.74], [-2.04, 5.3, 30.48], [-3.85, 6.05, 29.0], [-3.77, 8.62, 29.22]], "relaxed_positions_A": [[-7.99, 7.99, 6.71], [-0.0, 5.7, 6.8], [-0.01, 2.29, 6.8], [-2.0, 5.99, 8.31], [1.99, 5.99, 8.31], [-2.0, 3.99, 9.76], [2.0, 3.99, 9.75], [-3.99, 3.99, 11.16], [0.0, 3.99, 11.16], [0.0, 5.99, 12.58], [0.0, 2.0, 12.58], [-2.0, 5.99, 13.99], [-2.0, 2.0, 13.99], [-2.0, 3.99, 15.4], [2.0, 3.99, 15.4], [0.0, 0.0, 16.81], [0.0, 3.99, 16.81], [0.0, 5.99, 18.23], [0.0, 2.0, 18.23], [-2.0, 5.99, 19.64], [-2.0, 2.0, 19.64], [-2.0, 3.99, 21.05], [2.0, 3.99, 21.05], [-4.0, 11.97, 22.46], [-0.01, 3.99, 22.45], [-0.04, 5.97, 23.87], [-0.05, 1.99, 23.84], [1.95, 1.96, 25.2], [1.94, 5.95, 25.28], [-2.26, 3.93, 26.8], [2.17, 3.92, 26.66], [-0.04, 3.53, 27.49], [-3.99, 3.99, 6.71], [-4.0, 9.7, 6.8], [-4.0, 6.28, 6.8], [1.99, 2.0, 8.31], [-2.0, 9.99, 8.31], [-6.0, 7.99, 9.76], [-2.0, 7.99, 9.75], [-7.99, 7.99, 11.16], [-3.99, 7.99, 11.16], [-3.99, 9.99, 12.58], [-3.99, 5.99, 12.58], [-5.99, 9.99, 13.99], [-5.99, 5.99, 13.99], [-5.99, 7.99, 15.4], [-2.0, 7.99, 15.4], [-3.99, 3.99, 16.81], [-3.99, 7.99, 16.81], [-3.99, 9.99, 18.23], [-3.99, 5.99, 18.23], [2.0, 2.0, 19.64], [-5.99, 5.99, 19.64], [-5.99, 7.99, 21.05], [-2.0, 7.99, 21.05], [-4.0, 4.0, 22.48], [-3.98, 8.01, 22.46], [-3.96, 9.99, 23.89], [-3.96, 6.03, 23.88], [-1.99, 5.97, 25.35], [-5.92, 6.08, 25.32], [-6.17, 8.07, 26.82], [-1.71, 8.03, 26.78], [-3.91, 8.71, 27.39], [1.4, 4.16, 47.05], [-0.77, 1.89, 46.73], [-7.29, 8.06, 45.86], [-5.37, 10.5, 45.64], [-5.72, 6.9, 45.68], [-4.51, 7.98, 44.56], [0.2, 3.22, 44.5], [-3.44, 9.12, 43.41], [-7.08, 8.76, 43.23], [-4.64, 10.64, 43.01], [1.36, 4.29, 42.28], [-0.76, 2.26, 41.75], [-6.12, 8.02, 40.9], [-4.28, 9.98, 40.38], [1.7, 3.59, 39.63], [0.18, 1.5, 39.38], [0.55, 5.13, 39.26], [1.65, 6.28, 38.14], [-3.09, 11.04, 38.16], [-1.19, 3.4, 37.05], [2.44, 3.77, 36.92], [0.32, 2.22, 36.67], [-6.04, 8.23, 35.92], [-4.03, 10.11, 35.4], [1.67, 4.69, 34.56], [-0.29, 2.56, 34.01], [-6.67, 8.57, 33.29], [-4.81, 11.03, 33.07], [-5.15, 7.4, 32.85], [-3.93, 8.69, 32.11], [0.75, 3.82, 31.82], [-3.04, 9.71, 30.7], [-6.19, 9.1, 30.38], [-4.08, 11.36, 30.57], [2.18, 4.81, 29.75], [0.04, 2.85, 29.21], [-4.6, 6.16, 47.05], [-2.77, 7.89, 46.73], [-1.3, 6.06, 45.86], [-3.37, 4.51, 45.64], [0.27, 4.9, 45.68], [1.48, 5.99, 44.56], [-1.8, 9.21, 44.5], [-1.44, 3.13, 43.41], [-1.08, 6.76, 43.23], [-2.65, 4.65, 43.01], [-4.63, 6.29, 42.28], [-2.76, 8.25, 41.75], [-0.12, 6.02, 40.9], [-2.29, 3.99, 40.38], [-4.3, 5.59, 39.63], [-1.81, 7.49, 39.38], [-5.45, 7.13, 39.26], [-4.34, 8.28, 38.14], [-1.1, 5.05, 38.16], [-3.18, 9.4, 37.05], [-3.55, 5.77, 36.92], [-1.67, 8.21, 36.67], [-0.05, 6.23, 35.92], [-2.03, 4.12, 35.4], [-4.33, 6.69, 34.56], [-2.31, 8.65, 34.08], [-0.69, 6.64, 33.26], [-2.8, 5.08, 33.08], [0.85, 5.43, 32.93], [-2.13, 2.64, 31.75], [-5.2, 5.84, 31.44], [-0.87, 3.76, 30.73], [-0.59, 7.26, 30.76], [-2.03, 5.29, 30.49], [-3.84, 6.06, 28.99], [-3.8, 8.64, 29.24]], "largest_force_eV_per_A": 0.067}, "notes_on_the_results": {"warnings": ["GaAs's bare levels, and so the dipole, are those of its partly filled plane, and may be far from a real surface's. So may the line-up, where the crystals hardly bond.", "The joined cell has rearranged, moving an atom of O in Ba₂ZnO₃ by 1.6 Å, and another search could end elsewhere."]}, "run_times": ["structure search with the learned potential PET-MAD and D3 (136 atoms): 334 s on 16 vCPUs (AMD EPYC).", "r²SCAN+rVV10 potentials and edges of a bulk crystal in our DFT code, 2 runs (2 to 24 atoms): 9 to 14 s each on 16 vCPUs (AMD EPYC, Intel Xeon).", "HSE06 band edges of a bulk crystal in our DFT code (2 atoms): 11 s on 16 vCPUs (Intel Xeon).", "HSE06 band edges of a bulk crystal in our DFT code (24 atoms): 9 s on 60 vCPUs (AMD EPYC).", "r²SCAN+rVV10 relaxation of a slab in our DFT code, 5 runs (64 to 136 atoms): 55 to 893 s each on 16 vCPUs (AMD EPYC).", "r²SCAN+rVV10 single point of a slab in our DFT code, 5 runs (64 to 136 atoms): 29 to 258 s each on 16 vCPUs (AMD EPYC, Intel Xeon)."]}